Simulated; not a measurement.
{"material": "Pm-3m TbMg(100) on R-3m CuCrO₂(1-102)", "family": "metals on semiconductors and insulators", "design": {"substrate": "CuCrO2", "film": "TbMg", "fit": 1}, "method": "One abrupt interface between two stoichiometric slabs in vacuum, at 0 K, with the film strained to the substrate. Indices are on the axes of each space group's standard setting. Each crystal was relaxed beforehand in r²SCAN+rVV10 in VASP. The learned potential PET-MAD ranked its faces and endings, and with D3 chose the arrangement, and but for magnetic metals and some other magnets set the film's thinning and inner displacements and each slab's far face, which DFT holds as they are. r²SCAN+rVV10 in our DFT code (PAW, 480 eV, dipole correction) relaxed up to 6 Å on each side of the interface, and the same atoms of each slab alone, for up to three pairs of endings. The values are those of the pair with the highest work of separation less the cost of its two cuts, which is the potential's less what the bare slabs gain in DFT. Band edges are those of the unstrained bulk crystals in HSE06, plus any spin–orbit shift from r²SCAN in VASP, lined up by the atoms' potentials in each slab's middle, and followed to the interface along any field there.", "check_against_measurements": {"summary": "The barriers were compared with published measurements on 249 pairs, whatever face was measured and with a pair's two barriers related by its measured gap, and were 0.45 eV off for electrons and 0.53 for holes (root mean square), with the largest misses on wide gaps. Their differences between two substrates under one metal beat predicting none, though for electrons only narrowly without the gaps of over 5 eV, but those between two metals on one substrate didn't: they were 0.44 eV off against 0.38, though 70% of those measured at 0.2 eV or more had the right sign. The works were compared with those of 62 pairs, mostly from liquid drops on ceramics or glass and then raised by 28% (the median by which the solid metals' calculated surface energies exceed their liquids' measured surface tensions), and were 0.76 J/m² too high on average, most of all on nitrides, SiC and diamond, and their differences were worse than predicting none (1.04 against 0.54 J/m²). The dipole is unchecked. Where two metals' barriers were calculated to differ by 0.65 eV or more, the measured difference was typically a third of that, so a ranking of metals is the calculation's, and may not hold in real contacts. The 25 electron barriers that were calculated at 0.6 eV or less, with 1.5 eV or more for holes, were 0.5 eV too low on average. About a fifth of the library was added after this comparison: most of its magnets, ordered alloys and semimetals, every crystal of over 24 atoms, and those with Pr, Nd or a noble gas. Eleven electron barriers with those metals, seven of them Cr's, were then 0.77 eV off, or 0.43 without Cr on BN, which was 2.2 eV too low. Three more were stopped unfinished.", "properties": {"electron barrier": {"bar": "missed, with an error in a change of substrate of 0.63 eV, against a bar of 0.40 and 1.31 for predicting no change", "least_change_taken_as_resolved": "0.65 eV"}, "hole barrier": {"bar": "missed, with an error in a change of substrate of 0.80 eV, against a bar of 0.40 and 1.71 for predicting no change", "least_change_taken_as_resolved": "0.8 eV"}}, "failed": {"a barrier's change between two metals on one substrate": "an error of 0.44 eV, against a bar of 0.40 and 0.38 for predicting no change", "work of separation": "an error in a change of 1.04 J/m², against a bar of 0.45 and 0.54 for predicting no change"}}, "known_limit": "Against measurements of liquid metals on crystals with a gap, this method's works of separation did worse than predicting no change. They are those of ideal, clean faces, and can be many times the measured ones, above all on diamond, SiC and nitrides. Where our DFT code holds a lanthanide's 4f shell in the core, it uses pslibrary's PAW files with an added f projector. That projector was set by agreement with VASP, so a repeat in VASP isn't wholly independent.", "warnings": ["HSE06 can miss a magnet's gap by over 1 eV. It makes those of iron(III)'s and chromium(III)'s oxides too wide, and those of manganese(II)'s compounds too narrow.", "The 4f electrons of Tb are held in the core, as for a trivalent atom, by pslibrary's PAW files with an added f projector that was set by agreement with VASP.", "Nothing tests how far the two crystals would react in time, or whether this interface could be grown. Other faces, endings or oxygen contents can give very different values."], "caution": "Some of these results are doubtful; see the notes after them.", "substrate": {"formula": "CuCrO2", "space_group": "R-3m", "lattice_lengths_A": [2.933, 2.933, 17.195], "face": "(1-102)", "cells_in_the_ending": 1, "outer_planes_before_relaxing": "O, CuCr at 0.5 Å, O at 1.0 Å, O at 2.4 Å", "on_the_relaxed_bare_face": "each element's outermost atom lies at a depth of 0.0 Å for O, 0.5 Å for Cr and 0.5 Å for Cu", "space_group_note": "The group is that without the spins. The cell was relaxed in a magnetic order of lower symmetry.", "hse06_gap_eV": 3.26, "r2scan_rvv10_gap_without_spin_orbit_coupling_eV": 1.89, "spin_orbit_coupling_included": false, "bare_ionisation_energy_eV": 5.76, "bare_electron_affinity_eV": 2.5}, "film": {"formula": "TbMg", "space_group": "Pm-3m", "lattice_lengths_A": [3.788, 3.788, 3.788], "face": "(100)", "cells_in_the_ending": 1, "outer_planes_before_relaxing": "Tb, Mg at 1.9 Å", "on_the_relaxed_bare_face": "each element's outermost atom lies at a depth of 0.0 Å for Tb and 1.8 Å for Mg", "note": "The lattice lengths are the unstrained crystal's, and the bare levels the strained film's.", "bare_work_function_eV": 2.9}, "fit": "5 cells of TbMg(100) on 4 of CuCrO₂(1-102), with [02-1] along [13-41], in 70.8 Å² and 168 atoms; the film is strained by −0.5% and −0.9% in the plane and +0.9% along its normal", "values": {"electron_barrier_eV": 1.37, "hole_barrier_eV": 1.89, "work_of_separation_J_per_m2": 2.85, "shortest_distance_across_A": 2.01, "interface_dipole_eV": -0.97}, "standard_errors": {}, "definitions": {"electron_barrier_eV": "The substrate's conduction edge less the Fermi level.", "hole_barrier_eV": "The Fermi level less the substrate's valence edge.", "work_of_separation_J_per_m2": "The energy to part the interface into two relaxed slabs, with the film still strained.", "shortest_distance_across_A": "The shortest distance between an atom of the substrate and one of the film.", "interface_dipole_eV": "How far joining raises the film's levels against the substrate's, from where a common vacuum level puts them."}, "search": ["the learned potential PET-MAD, with D3's dispersion, relaxed 32 placings of 2 pairs of endings, and has a work of separation of 3.45 J/m² for this one", "CuCrO₂ ends, before relaxing and in one cell of its face, in O, CuCr at 0.5 Å, O at 1.0 Å, O at 2.4 Å", "TbMg ends, before relaxing and in one cell of its face, in Tb, Mg at 1.9 Å", "the potential has no spin, and was given Ga in place of Cr and Y in place of Tb"], "other_endings": [], "bonding": "shortest distance across 2.01 Å (Mg–O, the film's atom first); contacts within 1.17 times their covalent radii and 0.7 Å of both atoms' shortest: Mg–O 5.6 per nm² at 2.01–2.06 Å, Tb–O 18.4 per nm² at 2.10–2.46 Å, Tb–Cu 4.2 per nm² at 2.85–2.90 Å", "magnetism": ["bulk CuCrO₂ is antiferromagnetic, with 2.8 µB on Cr, which came lowest from 4 collinear starts in VASP's r²SCAN before it was relaxed, though another nearly ties with it; longer and non-collinear orders weren't tried, and the real crystal's may differ", "in our DFT code's spheres, which differ from VASP's, its magnetic atoms nearest the interface have 2.5 to 2.8 µB on Cr, against 2.4 µB on Cr at the bare face; inside the slab they have 2.4 µB on Cr", "CuCrO₂'s cells are counted as magnetic ones, and its slab's moments needn't cancel", "CuCrO₂'s edges leave out spin–orbit coupling", "with spins started as in the bulk, the joined cell has 2.6 µB, and its parts 0.0"], "moments_of_the_structures_atoms_bohr_magnetons": [-0.01, 0.01, -2.32, -0.01, 0.01, 2.39, -0.01, 0.0, -0.0, 0.02, -2.4, -0.0, 0.0, 2.4, -0.02, 0.0, -0.0, 0.02, -2.4, -0.0, 0.01, 2.4, -0.01, 0.01, -0.01, 0.04, -2.33, 0.03, 0.03, 2.71, 0.05, 0.0, -0.01, 0.01, -2.32, -0.01, 0.01, 2.39, -0.01, 0.0, -0.0, 0.02, -2.4, -0.0, 0.0, 2.4, -0.02, 0.0, -0.0, 0.02, -2.4, -0.0, 0.0, 2.38, -0.01, 0.01, -0.01, 0.03, -2.32, 0.02, -0.01, 2.78, 0.07, 0.0, -0.01, 0.01, -2.32, -0.01, 0.01, 2.39, -0.01, 0.0, -0.0, 0.02, -2.4, -0.0, 0.0, 2.4, -0.02, 0.0, -0.0, 0.02, -2.4, -0.0, 0.0, 2.39, -0.01, -0.0, -0.0, 0.04, -2.59, 0.02, 0.04, 2.67, 0.01, -0.01, -0.01, 0.01, -2.32, -0.01, 0.01, 2.39, -0.01, 0.0, -0.0, 0.02, -2.4, -0.0, 0.0, 2.4, -0.02, 0.0, -0.0, 0.02, -2.4, -0.0, 0.0, 2.39, -0.01, 0.0, -0.0, 0.03, -2.37, 0.01, -0.03, 2.49, 0.01, 0.01, -0.0, -0.03, -0.01, -0.08, 0.0, 0.1, -0.0, -0.0, -0.0, -0.02, -0.01, -0.07, 0.01, 0.12, -0.03, 0.01, -0.0, -0.02, -0.01, -0.05, 0.0, 0.15, 0.0, -0.0, -0.0, -0.02, -0.01, -0.06, 0.01, 0.08, 0.0, -0.01, -0.01, -0.02, -0.01, -0.06, 0.01, 0.11, -0.0, 0.01], "structure": {"cell_A": [[5.938, 5.962, 0.0], [-5.938, 5.962, 0.0], [0.0, 0.0, 48.0]], "symbols": "O Cu Cr O O Cr Cu O O Cu Cr O O Cr Cu O O Cu Cr O O Cr Cu O O Cu Cr O O Cr Cu O O Cu Cr O O Cr Cu O O Cu Cr O O Cr Cu O O Cu Cr O O Cr Cu O O Cu Cr O O Cr Cu O O Cu Cr O O Cr Cu O O Cu Cr O O Cr Cu O O Cu Cr O O Cr Cu O O Cu Cr O O Cr Cu O O Cu Cr O O Cr Cu O O Cu Cr O O Cr Cu O O Cu Cr O O Cr Cu O O Cu Cr O O Cr Cu O Mg Tb Mg Tb Mg Tb Mg Tb Mg Tb Mg Tb Mg Tb Mg Tb Mg Tb Mg Tb Mg Tb Mg Tb Mg Tb Mg Tb Mg Tb Mg Tb Mg Tb Mg Tb Mg Tb Mg Tb", "substrate_atoms": 128, "positions_from_the_learned_potential_A": [[2.97, 3.9, 7.22], [2.97, 5.67, 7.79], [-1.48, 8.86, 7.8], [-2.97, 7.5, 8.18], [-1.48, 9.12, 9.72], [-2.97, 7.89, 10.16], [4.46, 4.93, 10.21], [-1.49, 6.7, 10.7], [-2.97, 8.38, 12.11], [2.97, 4.18, 12.62], [-1.48, 7.16, 12.62], [2.97, 5.95, 13.14], [-1.48, 7.68, 14.54], [-2.97, 6.46, 15.05], [-1.48, 9.45, 15.05], [4.45, 5.25, 15.57], [-2.97, 6.98, 16.97], [-2.97, 8.75, 17.48], [4.45, 5.77, 17.48], [2.97, 4.55, 18.0], [-1.48, 6.29, 19.4], [2.97, 5.07, 19.92], [-1.48, 8.05, 19.92], [-1.49, 9.83, 20.43], [2.99, 5.58, 21.89], [-2.92, 7.39, 22.24], [-1.49, 10.3, 22.31], [3.01, 3.2, 22.89], [-1.42, 10.22, 25.0], [-2.88, 8.76, 24.91], [-1.8, 6.64, 24.47], [-3.3, 5.57, 27.34], [0.0, 3.9, 7.22], [0.0, 5.67, 7.79], [1.49, 2.9, 7.8], [-0.0, 1.53, 8.18], [1.49, 3.15, 9.72], [-0.0, 1.93, 10.16], [1.49, 4.93, 10.21], [-4.45, 6.7, 10.7], [0.0, 2.41, 12.11], [-0.0, 4.18, 12.62], [-4.45, 7.16, 12.62], [-0.0, 5.95, 13.14], [1.48, 1.72, 14.54], [0.0, 0.5, 15.05], [1.48, 3.48, 15.05], [1.48, 5.25, 15.57], [0.0, 1.02, 16.97], [-0.0, 2.79, 17.48], [1.48, 5.77, 17.48], [-0.0, 4.55, 18.0], [-4.45, 6.29, 19.4], [0.0, 5.07, 19.92], [1.48, 2.09, 19.92], [1.49, 3.87, 20.51], [0.0, 5.56, 21.88], [0.02, 1.39, 22.54], [1.51, 4.41, 22.47], [0.06, 3.21, 23.04], [1.61, 4.95, 24.44], [0.3, 3.42, 25.06], [-4.21, 6.88, 24.32], [-0.39, 0.58, 27.35], [0.0, 9.87, 7.22], [0.0, 11.63, 7.79], [1.49, 8.86, 7.8], [-0.0, 7.5, 8.18], [1.49, 9.12, 9.72], [-0.0, 7.89, 10.16], [-4.45, 4.93, 10.21], [1.48, 6.7, 10.7], [-0.0, 8.38, 12.11], [0.0, 10.14, 12.62], [1.48, 7.16, 12.62], [0.0, 11.91, 13.14], [1.48, 7.68, 14.54], [0.0, 6.46, 15.05], [1.48, 9.45, 15.05], [-4.45, 5.25, 15.57], [0.0, 6.98, 16.97], [0.0, 8.75, 17.48], [-4.45, 5.77, 17.48], [-0.0, 10.51, 18.0], [1.48, 6.29, 19.4], [-0.0, 11.03, 19.92], [1.48, 8.05, 19.92], [1.47, 9.85, 20.47], [-0.06, 11.57, 21.8], [-0.05, 7.4, 22.17], [1.44, 10.4, 22.35], [-0.01, 9.17, 22.88], [1.3, 9.58, 25.39], [-0.21, 8.6, 24.74], [0.54, 6.48, 24.55], [1.07, 5.99, 27.49], [-2.97, 3.9, 7.22], [-2.97, 5.67, 7.79], [-1.48, 2.9, 7.8], [2.97, 7.5, 8.18], [-1.48, 3.15, 9.72], [2.97, 7.89, 10.16], [-1.48, 4.93, 10.21], [4.45, 6.7, 10.7], [2.97, 8.38, 12.11], [-2.97, 4.18, 12.62], [4.45, 7.16, 12.62], [-2.97, 5.95, 13.14], [-1.48, 1.72, 14.54], [2.97, 6.46, 15.05], [-1.48, 3.48, 15.05], [-1.48, 5.25, 15.57], [2.97, 6.98, 16.97], [2.97, 8.75, 17.48], [-1.48, 5.77, 17.48], [-2.97, 4.55, 18.0], [4.45, 6.29, 19.4], [-2.97, 5.07, 19.92], [-1.48, 2.09, 19.92], [-1.48, 3.86, 20.51], [-2.95, 5.56, 21.86], [2.95, 7.39, 22.21], [-1.47, 4.34, 22.46], [-3.07, 3.15, 22.89], [-1.66, 4.61, 24.53], [-2.96, 3.22, 24.76], [5.67, 5.75, 24.49], [3.34, 7.67, 25.72], [0.49, 4.01, 40.78], [-0.7, 6.4, 38.81], [0.49, 4.02, 36.88], [-0.7, 6.4, 34.98], [0.49, 4.02, 33.07], [-0.71, 6.41, 31.17], [0.83, 4.37, 28.86], [-1.03, 6.25, 27.11], [-1.89, 8.78, 40.78], [2.86, 5.21, 38.81], [-1.89, 8.79, 36.88], [2.86, 5.21, 34.98], [-1.89, 8.79, 33.07], [2.84, 5.22, 31.3], [-1.87, 9.0, 28.98], [2.89, 5.56, 26.27], [5.24, 6.4, 40.78], [-1.89, 2.82, 38.81], [5.24, 6.4, 36.88], [-1.89, 2.82, 34.98], [5.24, 6.4, 33.07], [-1.87, 2.81, 31.07], [5.08, 6.18, 29.35], [-1.49, 2.49, 27.42], [-3.08, 5.21, 40.78], [-4.27, 7.59, 38.81], [-3.08, 5.21, 36.88], [-4.26, 7.59, 34.98], [-3.08, 5.21, 33.07], [1.65, 1.74, 31.09], [-3.03, 5.2, 29.29], [-4.25, 7.6, 27.1], [1.67, 7.59, 40.78], [0.49, 9.98, 38.81], [1.68, 7.59, 36.88], [0.49, 9.98, 34.98], [1.67, 7.59, 33.07], [0.53, 9.87, 31.07], [1.58, 7.4, 28.93], [0.69, 10.55, 27.09]], "relaxed_positions_A": [[2.97, 3.9, 7.22], [2.97, 5.67, 7.79], [-1.48, 8.86, 7.8], [-2.97, 7.5, 8.18], [-1.48, 9.12, 9.72], [-2.97, 7.89, 10.16], [4.46, 4.93, 10.21], [-1.49, 6.7, 10.7], [-2.97, 8.38, 12.11], [2.97, 4.18, 12.62], [-1.48, 7.16, 12.62], [2.97, 5.95, 13.14], [-1.48, 7.68, 14.54], [-2.97, 6.46, 15.05], [-1.48, 9.45, 15.05], [4.45, 5.25, 15.57], [-2.97, 6.98, 16.97], [-2.97, 8.75, 17.48], [4.45, 5.77, 17.48], [2.97, 4.55, 18.0], [-1.48, 6.29, 19.4], [2.97, 5.07, 19.92], [-1.48, 8.05, 19.92], [-1.48, 9.83, 20.43], [2.98, 5.58, 21.84], [-2.96, 7.29, 22.24], [-1.48, 10.28, 22.36], [2.97, 3.11, 22.56], [-1.52, 10.44, 24.5], [-2.98, 9.09, 24.55], [-1.83, 6.7, 24.51], [-2.7, 5.61, 27.28], [0.0, 3.9, 7.22], [0.0, 5.67, 7.79], [1.49, 2.9, 7.8], [-0.0, 1.53, 8.18], [1.49, 3.15, 9.72], [-0.0, 1.93, 10.16], [1.49, 4.93, 10.21], [-4.45, 6.7, 10.7], [0.0, 2.41, 12.11], [0.0, 4.18, 12.62], [-4.45, 7.16, 12.62], [0.0, 5.95, 13.14], [1.48, 1.72, 14.54], [0.0, 0.5, 15.05], [1.48, 3.48, 15.05], [1.48, 5.25, 15.57], [0.0, 1.02, 16.97], [0.0, 2.79, 17.48], [1.48, 5.77, 17.48], [0.0, 4.55, 18.0], [-4.45, 6.29, 19.4], [0.0, 5.07, 19.92], [1.48, 2.09, 19.92], [1.47, 3.87, 20.4], [-0.02, 5.55, 21.85], [0.05, 1.35, 22.39], [1.5, 4.34, 22.3], [0.03, 3.14, 22.8], [1.72, 4.74, 24.3], [0.14, 3.63, 24.79], [-4.25, 7.03, 24.48], [0.49, 0.78, 27.52], [0.0, 9.87, 7.22], [0.0, 11.63, 7.79], [1.49, 8.86, 7.8], [-0.0, 7.5, 8.18], [1.49, 9.12, 9.72], [-0.0, 7.89, 10.16], [-4.45, 4.93, 10.21], [1.48, 6.7, 10.7], [0.0, 8.38, 12.11], [0.0, 10.14, 12.62], [1.48, 7.16, 12.62], [0.0, 11.91, 13.14], [1.48, 7.68, 14.54], [0.0, 6.46, 15.05], [1.48, 9.45, 15.05], [-4.45, 5.25, 15.57], [0.0, 6.98, 16.97], [0.0, 8.75, 17.48], [-4.45, 5.77, 17.48], [0.0, 10.51, 18.0], [1.48, 6.29, 19.4], [0.0, 11.03, 19.92], [1.48, 8.05, 19.92], [1.49, 9.82, 20.41], [-0.03, 11.53, 21.82], [-0.04, 7.35, 22.23], [1.45, 10.37, 22.42], [-0.0, 9.1, 22.8], [1.52, 9.35, 25.29], [-0.22, 8.68, 24.78], [0.71, 6.45, 24.42], [1.58, 6.06, 27.81], [-2.97, 3.9, 7.22], [-2.97, 5.67, 7.79], [-1.48, 2.9, 7.8], [2.97, 7.5, 8.18], [-1.48, 3.15, 9.72], [2.97, 7.89, 10.16], [-1.48, 4.93, 10.21], [4.45, 6.7, 10.7], [2.97, 8.38, 12.11], [-2.97, 4.18, 12.62], [4.45, 7.16, 12.62], [-2.97, 5.95, 13.14], [-1.48, 1.72, 14.54], [2.97, 6.46, 15.05], [-1.48, 3.48, 15.05], [-1.48, 5.25, 15.57], [2.97, 6.98, 16.97], [2.97, 8.75, 17.48], [-1.48, 5.77, 17.48], [-2.97, 4.55, 18.0], [4.45, 6.29, 19.4], [-2.97, 5.07, 19.92], [-1.48, 2.09, 19.92], [-1.48, 3.86, 20.44], [-2.95, 5.52, 21.84], [2.9, 7.35, 22.26], [-1.49, 4.3, 22.37], [-3.01, 3.12, 22.84], [-1.54, 4.59, 24.41], [-2.65, 3.0, 24.73], [5.82, 5.73, 24.52], [3.52, 7.71, 26.19], [1.2, 4.14, 40.83], [0.01, 6.53, 38.85], [1.2, 4.14, 36.92], [0.01, 6.53, 35.03], [1.2, 4.14, 33.12], [-0.08, 6.52, 31.26], [1.41, 4.41, 29.04], [-0.46, 6.14, 27.0], [-1.17, 8.91, 40.83], [3.58, 5.34, 38.85], [-1.17, 8.91, 36.92], [3.58, 5.34, 35.03], [-1.17, 8.91, 33.12], [3.6, 5.37, 31.32], [-1.12, 9.07, 29.09], [2.93, 5.62, 26.09], [5.95, 6.53, 40.83], [-1.17, 2.95, 38.85], [5.95, 6.53, 36.92], [-1.17, 2.95, 35.03], [5.95, 6.53, 33.12], [-1.15, 2.95, 31.11], [6.02, 6.29, 29.45], [-0.87, 2.45, 27.43], [-2.36, 5.33, 40.83], [-3.55, 7.72, 38.85], [-2.36, 5.34, 36.92], [-3.55, 7.72, 35.03], [-2.36, 5.34, 33.12], [2.42, 1.88, 31.19], [-2.46, 5.28, 29.28], [-3.48, 7.7, 27.13], [2.39, 7.72, 40.83], [1.2, 10.11, 38.85], [2.39, 7.72, 36.92], [1.2, 10.11, 35.03], [2.39, 7.72, 33.12], [1.24, 9.97, 31.25], [2.14, 7.6, 29.0], [1.25, 10.62, 26.96]], "largest_force_eV_per_A": 0.287}, "notes_on_the_results": {"warnings": ["The joined cell has rearranged, moving an atom of O in CuCrO₂ by 3.7 Å and an atom of Tb in TbMg by 1.5 Å, and another search could end elsewhere.", "The crystals have begun to react or mix, and the values include that. These atoms have lost at least half of their shortest bonds to their own crystal, and are bonded to the other: 4 Cu of CuCrO₂ (from O to Tb), 3 O of CuCrO₂ (from Cr to Mg) and 2 O of CuCrO₂ (from Cr to Tb).", "Relaxation hadn't settled in the joined cell (0.29 eV/Å)."]}, "run_times": ["structure search with the learned potential PET-MAD and D3 (168 atoms): 664 s on 16 vCPUs (AMD EPYC).", "r²SCAN+rVV10 potentials and edges of a bulk crystal in our DFT code (8 atoms): 12 s on 16 vCPUs (AMD EPYC).", "HSE06 band edges of a bulk crystal in our DFT code (8 atoms): 13 s on 16 vCPUs (AMD EPYC).", "r²SCAN+rVV10 relaxation of a slab in our DFT code (168 atoms): 6,206 s on 16 vCPUs (Intel Xeon).", "r²SCAN+rVV10 relaxation of a slab in our DFT code, 4 runs (40 to 168 atoms): 34 to 4,091 s each on 16 vCPUs (AMD EPYC, Intel Xeon).", "r²SCAN+rVV10 single point of a slab in our DFT code (168 atoms): 4,496 s on 60 vCPUs (Intel Xeon).", "r²SCAN+rVV10 single point of a slab in our DFT code, 2 runs (40 to 128 atoms): 29 to 490 s each on 16 vCPUs (AMD EPYC, Intel Xeon)."]}